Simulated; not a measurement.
{"series": "The 180° wall on (11-20), the armchair inversion boundary, in bulk CdS that is strained across its polar axis", "what_changes": "the biaxial strain", "about": "These values are gathered from the members' own records, and the series may have further members that aren't given here. A pair of members is compared in the methods that have both. The methods disagree on it if two put it in opposite orders, each by more than any stated margin, and it's otherwise too close to tell if one is within that margin. Signs are counted likewise. A percentage is null where the mean size is within the margin. Agreement between methods doesn't show that they're right.", "quantities": [{"quantity": "the wall's energy, in mJ/m²", "methods_and_checks": ["Plane-wave PAW DFT at 0 K in the DFT code. r²SCAN+rVV10, r²SCAN and PBEsol each have their own structures, and the LDA and HSE06 are single points on the first's, scaled to their own lattices. No directly measured wall energy was found to check these against."], "members": [{"member": "−3%", "r²SCAN+rVV10": 174.2, "r²SCAN": 152.4, "PBEsol": 149.5, "LDA": 176.3, "HSE06": 136.5}, {"member": "0%", "r²SCAN+rVV10": 138.6, "r²SCAN": 121.3, "PBEsol": 120.7, "LDA": 143.3, "HSE06": 109.9}, {"member": "+3%", "r²SCAN+rVV10": 103.4, "r²SCAN": 91.7, "PBEsol": 91.9, "LDA": 109.4, "HSE06": 84.7}], "agreement": {"margin": 2.0, "all methods": {"on_each_member's_sign": {"agree": 3, "disagree": 0}, "on_each_pair's_order": {"agree": 3, "disagree": 0}}, "r²SCAN against r²SCAN+rVV10": {"on_each_member's_sign": {"agree": 3, "disagree": 0}, "on_each_pair's_order": {"agree": 3, "disagree": 0}, "mean_difference": -16.9, "mean_absolute_difference_as_percent_of_the_mean_size": 12.2, "mean_absolute_difference_in_changes_between_members_as_percent_of_their_mean_size": 14.3}, "PBEsol against r²SCAN+rVV10": {"on_each_member's_sign": {"agree": 3, "disagree": 0}, "on_each_pair's_order": {"agree": 3, "disagree": 0}, "mean_difference": -18.0, "mean_absolute_difference_as_percent_of_the_mean_size": 13.0, "mean_absolute_difference_in_changes_between_members_as_percent_of_their_mean_size": 18.6}, "LDA against r²SCAN+rVV10": {"on_each_member's_sign": {"agree": 3, "disagree": 0}, "on_each_pair's_order": {"agree": 3, "disagree": 0}, "mean_difference": 4.27, "mean_absolute_difference_as_percent_of_the_mean_size": 3.1, "mean_absolute_difference_in_changes_between_members_as_percent_of_their_mean_size": 5.5}, "HSE06 against r²SCAN+rVV10": {"on_each_member's_sign": {"agree": 3, "disagree": 0}, "on_each_pair's_order": {"agree": 3, "disagree": 0}, "mean_difference": -28.4, "mean_absolute_difference_as_percent_of_the_mean_size": 20.4, "mean_absolute_difference_in_changes_between_members_as_percent_of_their_mean_size": 26.8}}}, {"quantity": "the barrier to one step of the whole wall, in mJ/m²", "methods_and_checks": ["Plane-wave PAW DFT at 0 K in the DFT code. r²SCAN+rVV10, r²SCAN and PBEsol each have their own structures, and the LDA and HSE06 are single points on the first's, scaled to their own lattices. These barriers are for a periodic cell, and none has been checked against a measurement. In AlN eight defects' effects on one changed by 100% of their mean size, on average, in a cell of twice the area."], "members": [{"member": "−3%", "r²SCAN+rVV10": 130.9, "r²SCAN": 127.1, "PBEsol": 137.1, "LDA": 150.5, "HSE06": 126.8}, {"member": "0%", "r²SCAN+rVV10": 95.7, "r²SCAN": 94.1, "PBEsol": 101.9, "LDA": 111.5, "HSE06": 95.3}, {"member": "+3%", "r²SCAN+rVV10": 66.4, "r²SCAN": 67.9, "PBEsol": 73.5, "LDA": 79.2, "HSE06": 71.5}], "agreement": {"margin": 2.0, "all methods": {"on_each_member's_sign": {"agree": 3, "disagree": 0}, "on_each_pair's_order": {"agree": 3, "disagree": 0}}, "r²SCAN against r²SCAN+rVV10": {"on_each_member's_sign": {"agree": 3, "disagree": 0}, "on_each_pair's_order": {"agree": 3, "disagree": 0}, "mean_difference": -1.3, "mean_absolute_difference_as_percent_of_the_mean_size": 2.4, "mean_absolute_difference_in_changes_between_members_as_percent_of_their_mean_size": 8.2}, "PBEsol against r²SCAN+rVV10": {"on_each_member's_sign": {"agree": 3, "disagree": 0}, "on_each_pair's_order": {"agree": 3, "disagree": 0}, "mean_difference": 6.5, "mean_absolute_difference_as_percent_of_the_mean_size": 6.7, "mean_absolute_difference_in_changes_between_members_as_percent_of_their_mean_size": 1.4}, "LDA against r²SCAN+rVV10": {"on_each_member's_sign": {"agree": 3, "disagree": 0}, "on_each_pair's_order": {"agree": 3, "disagree": 0}, "mean_difference": 16.1, "mean_absolute_difference_as_percent_of_the_mean_size": 16.5, "mean_absolute_difference_in_changes_between_members_as_percent_of_their_mean_size": 10.5}, "HSE06 against r²SCAN+rVV10": {"on_each_member's_sign": {"agree": 3, "disagree": 0}, "on_each_pair's_order": {"agree": 3, "disagree": 0}, "mean_difference": 0.2, "mean_absolute_difference_as_percent_of_the_mean_size": 3.3, "mean_absolute_difference_in_changes_between_members_as_percent_of_their_mean_size": 14.3}}}]}